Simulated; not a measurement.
{"material": "I4/mcm V₅Si₃(101) on Fm-3m K₂Pt(111)", "family": "metals on semiconductors and insulators", "design": {"substrate": "K2Pt", "film": "V5Si3", "fit": 1}, "method": "One abrupt interface between two stoichiometric slabs in vacuum, at 0 K, with the film strained to the substrate. Indices are on the axes of each space group's standard setting. Each crystal was relaxed beforehand in r²SCAN+rVV10 in VASP. The learned potential PET-MAD ranked its faces and endings, and with D3 chose the arrangement, and but for magnetic metals and some other magnets set the film's thinning and inner displacements and each slab's far face, which DFT holds as they are. r²SCAN+rVV10 in our DFT code (PAW, 480 eV, dipole correction) relaxed up to 6 Å on each side of the interface, and the same atoms of each slab alone, for up to three pairs of endings. The values are those of the pair with the highest work of separation less the cost of its two cuts, which is the potential's less what the bare slabs gain in DFT. Band edges are those of the unstrained bulk crystals in HSE06, plus any spin–orbit shift from r²SCAN in VASP, lined up by the atoms' potentials in each slab's middle, and followed to the interface along any field there.", "check_against_measurements": {"summary": "The barriers were compared with published measurements on 249 pairs, whatever face was measured and with a pair's two barriers related by its measured gap, and were 0.45 eV off for electrons and 0.53 for holes (root mean square), with the largest misses on wide gaps. Their differences between two substrates under one metal beat predicting none, though for electrons only narrowly without the gaps of over 5 eV, but those between two metals on one substrate didn't: they were 0.44 eV off against 0.38, though 70% of those measured at 0.2 eV or more had the right sign. The works were compared with those of 62 pairs, mostly from liquid drops on ceramics or glass and then raised by 28% (the median by which the solid metals' calculated surface energies exceed their liquids' measured surface tensions), and were 0.76 J/m² too high on average, most of all on nitrides, SiC and diamond, and their differences were worse than predicting none (1.04 against 0.54 J/m²). The dipole is unchecked. Where two metals' barriers were calculated to differ by 0.65 eV or more, the measured difference was typically a third of that, so a ranking of metals is the calculation's, and may not hold in real contacts. The 25 electron barriers that were calculated at 0.6 eV or less, with 1.5 eV or more for holes, were 0.5 eV too low on average. About a fifth of the library was added after this comparison: most of its magnets, ordered alloys and semimetals, every crystal of over 24 atoms, and those with Pr, Nd or a noble gas. Eleven electron barriers with those metals, seven of them Cr's, were then 0.77 eV off, or 0.43 without Cr on BN, which was 2.2 eV too low. Three more were stopped unfinished.", "properties": {"electron barrier": {"bar": "missed, with an error in a change of substrate of 0.63 eV, against a bar of 0.40 and 1.31 for predicting no change", "least_change_taken_as_resolved": "0.65 eV"}, "hole barrier": {"bar": "missed, with an error in a change of substrate of 0.80 eV, against a bar of 0.40 and 1.71 for predicting no change", "least_change_taken_as_resolved": "0.8 eV"}}, "failed": {"a barrier's change between two metals on one substrate": "an error of 0.44 eV, against a bar of 0.40 and 0.38 for predicting no change", "work of separation": "an error in a change of 1.04 J/m², against a bar of 0.45 and 0.54 for predicting no change"}}, "known_limit": "Against measurements of liquid metals on crystals with a gap, this method's works of separation did worse than predicting no change. They are those of ideal, clean faces, and can be many times the measured ones, above all on diamond, SiC and nitrides. Our DFT code often warns that a k-mesh, which is shifted off Γ, lacks the crystal's symmetry. For 107 bulk crystals with that warning, the HSE06 gaps were within 0.1 eV of VASP's. Its effect on the slabs is untested.", "warnings": ["Nothing tests how far the two crystals would react in time, or whether this interface could be grown. Other faces, endings or oxygen contents can give very different values."], "caution": "Some of these results are doubtful; see the notes after them.", "substrate": {"formula": "K2Pt", "space_group": "Fm-3m", "lattice_lengths_A": [7.495, 7.495, 7.495], "face": "(111)", "cells_in_the_ending": 1, "outer_planes_before_relaxing": "K, Pt at 1.1 Å, K at 2.2 Å", "on_the_relaxed_bare_face": "each element's outermost atom lies at a depth of 0.0 Å for K and 1.1 Å for Pt", "hse06_gap_eV": 1.82, "r2scan_rvv10_gap_without_spin_orbit_coupling_eV": 1.55, "spin_orbit_coupling_included": true, "bare_ionisation_energy_eV": 3.04, "bare_electron_affinity_eV": 1.21}, "film": {"formula": "V5Si3", "space_group": "I4/mcm", "lattice_lengths_A": [9.34, 9.34, 4.69], "face": "(101)", "cells_in_the_ending": 1, "outer_planes_before_relaxing": "VSi, V₂Si at 0.4 Å, Si at 0.7 Å, V at 1.1 Å", "on_the_relaxed_bare_face": "each element's outermost atom lies at a depth of 0.0 Å for Si and 0.3 Å for V", "note": "The lattice lengths are the unstrained crystal's, and the bare levels the strained film's.", "bare_work_function_eV": 4.32}, "fit": "2 cells of V₅Si₃(101) on 4 of K₂Pt(111), with [010] along [1-21], in 97.3 Å² and 168 atoms; the film is strained by +1.4% and −1.7% in the plane and +0.1% along its normal", "values": {"electron_barrier_eV": 0.12, "hole_barrier_eV": 1.71, "work_of_separation_J_per_m2": 2.0, "shortest_distance_across_A": 2.36, "interface_dipole_eV": 2.99}, "standard_errors": {"electron_barrier_eV": 0.2, "hole_barrier_eV": 0.2, "interface_dipole_eV": 0.2}, "definitions": {"electron_barrier_eV": "The substrate's conduction edge less the Fermi level.", "hole_barrier_eV": "The Fermi level less the substrate's valence edge.", "work_of_separation_J_per_m2": "The energy to part the interface into two relaxed slabs, with the film still strained.", "shortest_distance_across_A": "The shortest distance between an atom of the substrate and one of the film.", "interface_dipole_eV": "How far joining raises the film's levels against the substrate's, from where a common vacuum level puts them.", "standard_errors": "Rough allowances for tied endings, a field in a slab, charge in r²SCAN's bands or a semimetal's gap on the k-mesh. They aren't statistical, and leave out the method's own error."}, "search": ["the learned potential PET-MAD, with D3's dispersion, relaxed 48 placings of 3 pairs of endings, and has a work of separation of 2.12 J/m² for this one", "K₂Pt ends, before relaxing and in one cell of its face, in K, Pt at 1.1 Å, K at 2.2 Å", "V₅Si₃ ends, before relaxing and in one cell of its face, in VSi, V₂Si at 0.4 Å, Si at 0.7 Å, V at 1.1 Å"], "other_endings": ["in the same DFT with V₅Si₃ ending in V, V at 0.6 Å, VSi at 1.1 Å, V₂Si at 1.4 Å, which ranks 0.28 J/m² behind: electron barrier 0.09 eV, hole barrier 1.74 eV, dipole +2.54 eV and work of separation 1.70 J/m², with a bare work function of 3.84 eV for V₅Si₃ and V–Pt nearest across (its joined cell's furthest atom, of K, moved 1.61 Å; less sure, for charge in r²SCAN's own bands and a rearranged joined cell)"], "bonding": "shortest distance across 2.36 Å (Si–Pt, the film's atom first); contacts within 1.17 times their covalent radii and 0.7 Å of both atoms' shortest: Si–Pt 7.2 per nm² at 2.36–2.57 Å, V–Pt 11.3 per nm² at 2.47–3.01 Å, Si–K 3.1 per nm² at 2.99–3.08 Å, V–K 2.1 per nm² at 3.43–3.56 Å", "structure": {"cell_A": [[0.0, 9.18, 0.0], [-10.6, 0.0, 0.0], [0.0, 0.0, 50.4]], "symbols": "K Pt K K Pt K K Pt K K Pt K K Pt K K Pt K K Pt K K Pt K K Pt K K Pt K K Pt K K Pt K K Pt K K Pt K K Pt K K Pt K K Pt K K Pt K K Pt K K Pt K K Pt K K Pt K K Pt K K Pt K V V Si V V Si V Si V V Si V V Si V Si V V Si V V Si V Si V V Si V V Si V Si V V Si V V Si V Si V V Si V V Si V Si V V Si V V Si V Si V V Si V V Si V Si V V Si V V Si V Si V V Si V V Si V Si V V Si V V Si V Si V V Si V V Si V Si", "substrate_atoms": 72, "positions_from_the_learned_potential_A": [[-5.29, 0.01, 6.89], [-2.64, 1.54, 8.05], [-5.29, 3.07, 9.13], [-2.65, 1.53, 11.28], [-5.3, 3.06, 12.35], [-5.3, -0.0, 13.43], [-5.3, 3.06, 15.6], [-5.3, -0.0, 16.68], [-2.65, 1.53, 17.76], [-5.3, -0.0, 19.92], [-2.65, 1.53, 21.01], [-5.3, 3.06, 22.09], [-2.65, 1.53, 24.25], [-5.3, 3.06, 25.33], [-5.3, 0.02, 26.1], [-5.26, 3.4, 28.64], [-5.35, 1.47, 31.65], [-2.56, 1.69, 29.54], [-7.94, 4.6, 6.89], [-5.29, 6.13, 8.05], [-7.94, 7.66, 9.13], [-5.3, 6.12, 11.28], [-7.95, 7.65, 12.35], [-7.95, 4.59, 13.43], [-7.95, 7.65, 15.6], [-7.95, 4.59, 16.68], [-5.3, 6.12, 17.76], [-7.95, 4.59, 19.92], [-5.3, 6.12, 21.01], [-7.95, 7.65, 22.09], [-5.3, 6.12, 24.25], [-7.95, 7.65, 25.33], [-7.93, 4.47, 26.19], [-8.71, 7.2, 28.18], [-8.08, 4.45, 30.15], [-5.91, 6.75, 29.37], [-10.59, 0.01, 6.89], [-7.94, 1.54, 8.05], [-10.59, 3.07, 9.13], [-7.95, 1.53, 11.28], [-10.6, 3.06, 12.35], [0.0, 0.0, 13.43], [-10.6, 3.06, 15.6], [0.0, 0.0, 16.68], [-7.95, 1.53, 17.76], [0.0, 0.0, 19.92], [-7.95, 1.53, 21.01], [-10.6, 3.06, 22.09], [-7.95, 1.53, 24.25], [-0.0, 3.06, 25.33], [-0.08, 0.06, 26.22], [-10.56, 3.07, 28.55], [-10.52, 9.06, 29.92], [-7.75, 1.27, 29.33], [-2.64, 4.6, 6.89], [-10.59, 6.13, 8.05], [-2.64, 7.66, 9.13], [-10.6, 6.12, 11.28], [-2.65, 7.65, 12.35], [-2.65, 4.59, 13.43], [-2.65, 7.65, 15.6], [-2.65, 4.59, 16.68], [-0.0, 6.12, 17.76], [-2.65, 4.59, 19.92], [0.0, 6.12, 21.01], [-2.65, 7.65, 22.09], [0.0, 6.12, 24.25], [-2.65, 7.65, 25.33], [-2.63, 4.61, 26.34], [-2.6, 7.58, 28.54], [-2.93, 4.94, 30.44], [-0.11, 6.06, 30.09], [-1.08, 1.64, 43.51], [-2.42, 6.49, 42.93], [-8.52, 7.2, 42.86], [-3.53, 0.21, 42.41], [-6.65, 8.74, 42.5], [-1.17, 8.57, 42.72], [-9.4, 0.23, 42.17], [-9.92, 2.64, 42.15], [-0.08, 6.55, 41.71], [-1.37, 1.53, 41.2], [-2.11, 5.57, 40.64], [-2.61, 7.97, 40.54], [-5.51, 8.68, 40.41], [-0.25, 8.64, 40.4], [-8.4, 7.97, 40.25], [-3.54, 0.99, 39.98], [-9.64, 1.53, 39.68], [-0.31, 6.57, 39.0], [-1.07, 2.53, 38.67], [-1.56, 0.15, 38.39], [-4.44, 8.64, 38.3], [-9.74, 8.64, 38.31], [-7.31, 0.15, 38.2], [-2.5, 7.12, 37.96], [-8.57, 6.58, 37.57], [-9.84, 1.54, 36.94], [-10.58, 5.56, 36.52], [-0.49, 7.95, 36.33], [-3.37, 8.66, 36.22], [-8.66, 8.64, 36.22], [-0.93, 3.36, 36.11], [-1.43, 0.98, 35.87], [-2.19, 6.12, 35.51], [-8.76, 6.6, 34.83], [-9.57, 2.54, 34.48], [-10.02, 0.13, 34.27], [-2.28, 8.61, 34.11], [-7.56, 8.66, 34.12], [-5.16, 0.09, 34.08], [-0.37, 7.12, 33.81], [-1.19, 1.97, 33.38], [-2.42, 6.18, 32.85], [-3.17, 0.96, 32.46], [-9.01, 8.03, 32.3], [-1.28, 8.59, 32.02], [-6.62, 8.64, 31.87], [-4.14, 7.96, 32.13], [-10.02, 1.08, 31.87], [-6.38, 6.23, 43.51], [-7.72, 1.9, 42.93], [-3.22, 2.61, 42.86], [-8.83, 4.8, 42.41], [-1.35, 4.15, 42.5], [-6.47, 3.98, 42.72], [-4.1, 4.82, 42.17], [-4.62, 7.23, 42.15], [-5.38, 1.96, 41.71], [-6.67, 6.12, 41.2], [-7.41, 0.98, 40.64], [-7.91, 3.38, 40.54], [-0.21, 4.09, 40.41], [-5.55, 4.05, 40.4], [-3.1, 3.38, 40.25], [-8.84, 5.58, 39.98], [-4.34, 6.12, 39.68], [-5.61, 1.98, 39.0], [-6.37, 7.12, 38.67], [-6.86, 4.74, 38.39], [-9.74, 4.05, 38.3], [-4.44, 4.05, 38.31], [-2.01, 4.74, 38.2], [-7.8, 2.53, 37.96], [-3.27, 1.99, 37.57], [-4.54, 6.13, 36.94], [-5.31, 0.99, 36.55], [-5.81, 3.38, 36.36], [-8.65, 4.06, 36.19], [-3.35, 4.05, 36.23], [-6.25, 7.95, 36.12], [-6.73, 5.57, 35.82], [-7.53, 1.54, 35.51], [-3.47, 2.0, 34.87], [-4.25, 7.08, 34.53], [-4.71, 4.69, 34.27], [-7.58, 4.05, 34.01], [-2.24, 4.07, 34.12], [-10.45, 4.74, 33.93], [-5.71, 2.5, 33.95], [-6.43, 6.61, 33.36], [-7.79, 1.57, 32.84], [-8.44, 5.65, 32.33], [-3.71, 3.36, 32.32], [-6.46, 3.89, 31.93], [-1.24, 3.97, 31.88], [-9.42, 3.39, 32.03], [-4.7, 5.59, 31.9]], "relaxed_positions_A": [[-5.29, 0.01, 6.89], [-2.64, 1.54, 8.05], [-5.29, 3.07, 9.13], [-2.65, 1.53, 11.28], [-5.3, 3.06, 12.35], [-5.3, 0.0, 13.43], [-5.3, 3.06, 15.6], [-5.3, 0.0, 16.68], [-2.65, 1.53, 17.76], [-5.3, 0.0, 19.92], [-2.65, 1.53, 21.01], [-5.3, 3.06, 22.09], [-2.65, 1.53, 24.25], [-5.3, 3.06, 25.33], [-5.3, 0.03, 26.09], [-5.27, 3.39, 28.67], [-5.38, 1.44, 31.65], [-2.57, 1.67, 29.61], [-7.94, 4.6, 6.89], [-5.29, 6.13, 8.05], [-7.94, 7.66, 9.13], [-5.3, 6.12, 11.28], [-7.95, 7.65, 12.35], [-7.95, 4.59, 13.43], [-7.95, 7.65, 15.6], [-7.95, 4.59, 16.68], [-5.3, 6.12, 17.76], [-7.95, 4.59, 19.92], [-5.3, 6.12, 21.01], [-7.95, 7.65, 22.09], [-5.3, 6.12, 24.25], [-7.95, 7.65, 25.33], [-7.93, 4.48, 26.16], [-8.75, 7.23, 28.16], [-8.09, 4.44, 30.17], [-5.94, 6.74, 29.39], [-10.59, 0.01, 6.89], [-7.94, 1.54, 8.05], [-10.59, 3.07, 9.13], [-7.95, 1.53, 11.28], [-10.6, 3.06, 12.35], [0.0, 0.0, 13.43], [-10.6, 3.06, 15.6], [0.0, 0.0, 16.68], [-7.95, 1.53, 17.76], [0.0, 0.0, 19.92], [-7.95, 1.53, 21.01], [-10.6, 3.06, 22.09], [-7.95, 1.53, 24.25], [0.0, 3.06, 25.33], [-0.08, 0.07, 26.14], [-10.54, 3.03, 28.57], [-10.54, 9.01, 29.98], [-7.77, 1.28, 29.43], [-2.64, 4.6, 6.89], [-10.59, 6.13, 8.05], [-2.64, 7.66, 9.13], [-10.6, 6.12, 11.28], [-2.65, 7.65, 12.35], [-2.65, 4.59, 13.43], [-2.65, 7.65, 15.6], [-2.65, 4.59, 16.68], [0.0, 6.12, 17.76], [-2.65, 4.59, 19.92], [0.0, 6.12, 21.01], [-2.65, 7.65, 22.09], [0.0, 6.12, 24.25], [-2.65, 7.65, 25.33], [-2.64, 4.61, 26.31], [-2.62, 7.59, 28.55], [-2.91, 4.89, 30.45], [-0.1, 6.01, 30.1], [-1.08, 1.64, 43.59], [-2.42, 6.49, 43.01], [-8.51, 7.21, 42.94], [-3.53, 0.22, 42.49], [-6.64, 8.74, 42.58], [-1.17, 8.58, 42.8], [-9.4, 0.23, 42.25], [-9.92, 2.65, 42.23], [-0.07, 6.56, 41.79], [-1.36, 1.53, 41.28], [-2.1, 5.58, 40.72], [-2.61, 7.98, 40.62], [-5.5, 8.68, 40.49], [-0.24, 8.64, 40.48], [-8.4, 7.98, 40.33], [-3.54, 1.0, 40.06], [-9.63, 1.53, 39.75], [-0.3, 6.58, 39.08], [-1.07, 2.54, 38.75], [-1.56, 0.16, 38.47], [-4.44, 8.64, 38.38], [-9.73, 8.65, 38.39], [-7.31, 0.15, 38.28], [-2.5, 7.13, 38.03], [-8.56, 6.58, 37.65], [-9.84, 1.54, 37.02], [-10.57, 5.57, 36.59], [-0.49, 7.96, 36.41], [-3.35, 8.66, 36.3], [-8.66, 8.64, 36.28], [-0.92, 3.37, 36.16], [-1.42, 0.99, 35.93], [-2.18, 6.13, 35.56], [-8.75, 6.6, 34.88], [-9.57, 2.54, 34.56], [-10.01, 0.12, 34.32], [-2.3, 8.62, 34.2], [-7.56, 8.67, 34.16], [-5.15, 0.09, 34.13], [-0.4, 7.12, 33.92], [-1.19, 1.98, 33.45], [-2.42, 6.2, 32.83], [-3.2, 0.96, 32.54], [-9.06, 8.01, 32.36], [-1.27, 8.54, 32.07], [-6.64, 8.61, 31.92], [-4.16, 7.92, 32.23], [-10.04, 1.07, 31.93], [-6.38, 6.23, 43.59], [-7.72, 1.9, 43.01], [-3.21, 2.62, 42.94], [-8.83, 4.81, 42.49], [-1.34, 4.15, 42.58], [-6.47, 3.99, 42.8], [-4.1, 4.82, 42.25], [-4.62, 7.24, 42.23], [-5.37, 1.97, 41.79], [-6.66, 6.12, 41.28], [-7.4, 0.99, 40.72], [-7.91, 3.39, 40.62], [-0.2, 4.09, 40.49], [-5.54, 4.05, 40.48], [-3.1, 3.39, 40.33], [-8.84, 5.59, 40.06], [-4.33, 6.12, 39.75], [-5.6, 1.99, 39.08], [-6.37, 7.13, 38.75], [-6.86, 4.75, 38.47], [-9.74, 4.05, 38.38], [-4.43, 4.06, 38.39], [-2.01, 4.74, 38.28], [-7.8, 2.54, 38.03], [-3.26, 1.99, 37.65], [-4.54, 6.13, 37.02], [-5.3, 0.99, 36.62], [-5.79, 3.39, 36.42], [-8.64, 4.06, 36.27], [-3.34, 4.06, 36.28], [-6.24, 7.95, 36.2], [-6.72, 5.57, 35.89], [-7.52, 1.55, 35.56], [-3.44, 2.01, 34.93], [-4.25, 7.09, 34.64], [-4.72, 4.69, 34.29], [-7.57, 4.04, 34.1], [-2.24, 4.1, 34.15], [-10.44, 4.73, 33.95], [-5.7, 2.49, 33.98], [-6.4, 6.62, 33.42], [-7.8, 1.55, 32.86], [-8.41, 5.62, 32.42], [-3.73, 3.35, 32.37], [-6.48, 3.86, 31.94], [-1.26, 3.94, 31.92], [-9.39, 3.39, 32.11], [-4.72, 5.55, 31.9]], "largest_force_eV_per_A": 0.032}, "notes_on_the_results": {"warnings": ["The Fermi level has reached r²SCAN's own conduction band, whose carriers hold it back, so the barriers are less sure. The edges are read just behind the relaxed atoms.", "The joined cell has rearranged, moving an atom of Pt in K₂Pt by 2.5 Å, and another search could end elsewhere.", "The crystals have begun to react or mix, and the values include that. These atoms have lost at least half of their shortest bonds to their own crystal, and are bonded to the other: 1 Pt of K₂Pt (from K to Si)."]}, "run_times": ["structure search with the learned potential PET-MAD and D3 (168 atoms): 448 s on 16 vCPUs (Intel Xeon).", "r²SCAN+rVV10 potentials and edges of a bulk crystal in our DFT code (3 atoms): 7 s on 16 vCPUs (AMD EPYC).", "HSE06 band edges of a bulk crystal in our DFT code (3 atoms): 7 s on 16 vCPUs (AMD EPYC).", "r²SCAN+rVV10 relaxation of a slab in our DFT code, 5 runs (72 to 168 atoms): 90 to 959 s each on 16 vCPUs (Intel Xeon).", "r²SCAN+rVV10 single point of a slab in our DFT code, 2 runs (168 atoms): 397 to 815 s each on 60 vCPUs (AMD EPYC, Intel Xeon).", "r²SCAN+rVV10 single point of a slab in our DFT code, 3 runs (72 to 96 atoms): 92 to 196 s each on 16 vCPUs (Intel Xeon)."]}